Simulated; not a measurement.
{"formula": "Ra3SiO5", "space_group": "I4/mcm", "property": "effective masses", "method": {"name": "r²SCAN without spin–orbit coupling or phonons, as the bare bands' conductivity masses, averaged over each edge's carriers at 300 K", "program": "Our DFT code and BoltzTraP2 26.3.1", "known_error": "In our tests against HSE06 with spin–orbit coupling, r²SCAN's mean masses were 8% off for the electrons of 12 semiconductors and 13% off for the holes of nine, which were mostly too light."}, "notes": ["A carrier's mass is the harmonic mean over directions.", "The distance to the next band is the least at one k-point, among the states within 0.1 eV of the edge.", "Spin–orbit coupling on its heavy atoms can change the masses markedly.", "The remaining notes are on the crystal's structure and ground state.", "Nearly all the compounds of Ra from which the hull is built are copies of like elements' compounds, so a missing competing phase is likelier than usual.", "The gap in r²SCAN is typically 20 to 30% too narrow, by our tests.", "With spin–orbit coupling a gap in r²SCAN is usually too narrow, so it needn't be nearer the real one than the gap without."], "caution": "The crystal's structure or ground state is in some doubt; see the notes after the results.", "values": {"electron_mass_mₑ": 0.32, "electron_masses_by_direction_mₑ": {"in the ab plane": 0.33, "along c": 0.3}, "electron_density_of_states_mass_mₑ": 0.32, "effective_density_of_conduction_states_at_300_K_per_cm3": 4.5e+18, "conduction_bottom_at": "Γ", "distance_to_the_next_conduction_band_eV": 0.5, "hole_mass_mₑ": 1.2, "hole_masses_by_direction_mₑ": {"in the ab plane": 0.81, "along c": 39}, "hole_density_of_states_mass_mₑ": 5.9, "effective_density_of_valence_states_at_300_K_per_cm3": 3.6e+20, "valence_top_at": "Γ", "distance_to_the_next_valence_band_eV": 0.0}, "structure": {"cell": {"a": 7.53, "c": 11.493}, "sites": [["Ra", "4a", 0, 0, 0.25], ["Ra", "8h", 0.1834, 0.6834, 0], ["Si", "4b", 0, 0.5, 0.25], ["O", "4c", 0, 0, 0], ["O", "16l", 0.1241, 0.6241, 0.3353]], "relaxed_in": "r²SCAN", "starting_structure": "a guess, made by putting other elements into another crystal's structure, with its cell estimated from like compounds, by learned potentials and a fit to DFT's volumes"}, "ground_state": {"method": "r²SCAN", "program": "our DFT code", "energy_above_hull_meV_per_atom": 0, "magnetic_order": "none"}, "notes_on_the_results": {"notes": ["Two bands meet at the valence top, to within 5 meV.", "The remaining notes are on the crystal's structure and ground state.", "Only estimates put some other structures of this formula higher, so one may still be lower. They rest on stored DFT results in VASP's r²SCAN, shifted by a fit to the scale of our DFT code's r²SCAN. Only the shift depends on structures that a learned potential relaxed."]}, "run_times": {"this_property": ["Our DFT code, r²SCAN single point with band energies, 2 runs (18 atoms, 3×3×3 k-mesh): 17 s (bands at 1 k-point) and 36 s (bands at 27 k-points) on 4 vCPUs (Intel Xeon).", "Our DFT code, r²SCAN single point with band energies, 5 runs (18 atoms, 3×3×3 k-mesh): from 23 s (bands at 154 k-points) to 74 s (bands at 254 k-points) on 16 vCPUs (Intel Xeon), summing to 5.0 min.", "BoltzTraP2, band interpolation and Boltzmann transport (18 atoms, 4 bands, 660 irreducible k-points): 13 s on 4 vCPUs (AMD EPYC).", "Together these used 84 vCPU-minutes."]}}